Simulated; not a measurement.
{"formula": "Ba2YCu5S6", "space_group": "C2/m", "property": "Bader charges", "method": {"name": "r²SCAN, with Bader's analysis of the density", "program": "our DFT code", "known_error": "In our tests on over 100 crystals, our DFT code's and VASP's mean charges of an element differed by 0.01 e in the median, and by about 0.3 e at most, in perchlorates, where our DFT code's match a calculation with all the electrons."}, "notes": ["Sites are numbered by element in the order of the structure's list, and are given only where an element's atoms differ by 0.05 e or more.", "A Bader charge is not an oxidation state: in a salt it's usually smaller, and in an alloy it also counts how the atoms share the space.", "Our own script averages the atoms' charges, and gives any maximum of the density on a bond between two like atoms of a non-metal or metalloid to those atoms.", "The remaining notes are on the crystal's structure and ground state.", "r²SCAN puts Cu's and Ag's filled d levels too high, so such a compound's gap is typically 0.6 to 1.1 eV too narrow, and can close."], "values": {"mean_charges_e": {"Ba": 1.47, "Y": 1.99, "Cu": 0.41, "S": -1.17}, "charges_of_unlike_sites_e": {"Cu1": 0.34, "Cu2": 0.43, "Cu3": 0.44, "S1": -1.16, "S2": -1.01, "S3": -1.34}, "mean_basin_volumes_Å3": {"Ba": 25.4, "Y": 14.2, "Cu": 13.2, "S": 25.2}}, "structure": {"cell": {"a": 13.781, "b": 4.022, "c": 10.189, "beta": 91.82}, "sites": [["Ba", "4i", 0.2597, 0, 0.7712], ["Y", "2a", 0, 0, 0], ["Cu", "2d", 0, 0.5, 0.5], ["Cu", "4i", 0.114, 0, 0.4717], ["Cu", "4i", 0.4697, 0, 0.2486], ["S", "4i", 0.0633, 0, 0.2559], ["S", "4i", 0.3498, 0, 0.427], ["S", "4i", 0.3708, 0, 0.0586]], "relaxed_in": "r²SCAN", "starting_structure": "a guess, made by putting other elements into another crystal's structure, and relaxing or resizing it with learned potentials"}, "ground_state": {"method": "r²SCAN", "program": "our DFT code", "energy_above_hull_meV_per_atom": 5, "magnetic_order": "none"}, "run_times": {"this_property": ["Our DFT code, r²SCAN single point with Bader charges (14 atoms, 144 k-points): 39 s on 4 vCPUs (AMD EPYC)."]}}